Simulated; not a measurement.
{"formula": "Ra2OsO5(OH)", "space_group": "Cm", "property": "effective masses", "method": {"name": "r²SCAN without spin–orbit coupling or phonons, as the bare bands' conductivity masses, averaged over each edge's carriers at 300 K", "program": "The DFT code and BoltzTraP2 26.3.1"}, "notes": ["A carrier's mass is the harmonic mean over directions.", "The distance to the next band is the least at one k-point, among the states within 0.1 eV of the edge.", "Spin–orbit coupling on its heavy atoms can change the masses markedly.", "The moments are held in their order, which a real crystal may have lost at 300 K. Another order, even of nearly the same energy, can halve or double a heavy mass.", "Values are capped at 50 mₑ. A heavier mass is only rough, and the interpolation's noise can make it far too light.", "The remaining notes are on the crystal's structure and ground state.", "Nearly all the compounds of Ra from which the hull is built are copies of like elements' compounds, so a missing competing phase is likelier than usual.", "The magnetic orders were compared without spin–orbit coupling, which is strong on Os, and can change which is lowest.", "r²SCAN can choose the wrong magnetic order, or give one to a crystal that really has none."], "caution": "Some of these results are doubtful; see the notes after them.", "structure": {"cell": {"a": 8.192, "b": 9.224, "c": 5.617, "beta": 133.07}, "sites": [["Ra", "4b", 0, 0.2374, 0], ["Os", "2a", 0.5005, 0, 0.5011], ["O", "2a", 0.1921, 0, 0.4102], ["O", "2a", 0.2818, 0, 0.0585], ["O", "2a", 0.6238, 0, 0.9148], ["O", "2a", 0.7449, 0, 0.5556], ["O", "4b", 0.4959, 0.2068, 0.4991], ["H", "2a", 0.1996, 0, 0.5897]], "relaxed_in": "r²SCAN", "starting_structure": "a guess, made by putting other elements into another crystal's structure, with its cell estimated from like compounds, by learned potentials and a fit to DFT's volumes"}, "values": {"electron_mass_mₑ": 2.2, "electron_masses_by_direction_mₑ": {"at 20° from c": 1.8, "along b": 2.1, "at 20° from the normal to the bc plane": 3.1}, "electron_density_of_states_mass_mₑ": 2.1, "effective_density_of_conduction_states_at_300_K_per_cm3": 7.9e+19, "distance_to_the_next_conduction_band_of_its_spin_eV": 0.33, "hole_mass_mₑ": 10, "hole_masses_by_direction_mₑ": {"along b": 6.0, "along a": 7.6, "normal to the ab plane": "over 50"}, "hole_density_of_states_mass_mₑ": 10, "effective_density_of_valence_states_at_300_K_per_cm3": 7.9e+20, "distance_to_the_next_valence_band_of_its_spin_eV": 1.55}, "ground_state": {"method": "r²SCAN", "program": "dft", "energy_above_hull_meV_per_atom": 0, "magnetic_order": "antiferromagnetic"}, "notes_on_the_results": {"notes": ["Holes: 5.96 mₑ along b, 7.64 along a and 560 normal to the ab plane, with a harmonic mean of 9.99. Their density-of-states mass, with all bands and valleys, is 10.0 mₑ. At the edge's own wavevector, the next band of its spin lies 1.81 eV lower. Among the states within 0.1 eV of the edge, that vertical distance falls to about 1.55 eV.", "The gap of these bands, 0.30 eV, is well under HSE06's, 1.45, but HSE06 can overstate the gaps of such compounds, so either may be the nearer.", "The real crystal may be a metal, without these band edges.", "The magnetic cell is twice as large as the crystal's primitive cell. That folds the bands, so the next band can be the same one, brought from another wavevector.", "The remaining notes are on the crystal's structure and ground state.", "Without a U, the gap in r²SCAN of a compound with moments on an open d shell can be several times too narrow."], "on_the_method": {"known_error": "We have no test on magnets or on bands as narrow as its holes', whose masses depend strongly on the functional, and whose real carriers often hop as small polarons."}}, "run_times": {"this_property": ["r²SCAN single point with band energies, 5 runs (20 atoms, 288 k-points, spin-polarised): from 68 s (bands at 56 k-points) to 6.0 min (bands at 320 k-points) on 16 vCPUs, summing to 16 min.", "BoltzTraP2, band interpolation and Boltzmann transport (20 atoms, 6 bands, 214 irreducible k-points): 3 s on 4 vCPUs (Intel Xeon).", "Together these used 4.2 vCPU-hours."]}}